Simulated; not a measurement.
{"series": "Co clusters on β-Si₃N₄(10-10) with 4.5 NH₂ and 4.5 NH per nm²", "what_changes": "the number of atoms", "about": "These values are gathered from the members' own records, and the series may have further members that aren't given here. A pair of members is compared in the methods that have both. The methods disagree on it if two put it in opposite orders, each by more than any stated margin, and it's otherwise too close to tell if one is within that margin. Signs are counted likewise. A percentage is null where the mean size is within the margin. Agreement between methods doesn't show that they're right.", "quantities": [{"quantity": "heaped less flat, for the whole cluster (positive if flat is lower), in eV", "methods_and_checks": ["Slab DFT in our DFT code, on the lowest flat and heaped clusters that a search with learned potentials and DFT found. Each semilocal method relaxed those, and any hybrid's or VASP's values are single points. A positive binding is a gain. One that breaks or much stretches a bond of the slab counts as reacted, and is used only where no other was found, or where most clusters react. A cluster is heaped if an atom sits on top of others, or stands over 1.2 Å above one and clearly further from the slab, so an upright one counts. Any other is called flat, and can be tilted, puckered or even three-dimensional. Either may be a saddle. This method missed our own marks against measurements. In r²SCAN+rVV10, dimers' binding on metals had a median error of 47% (0.09 eV; always guessing the measured median gives 34%), too strong in 6 of 14, with the right sign in 10 of 11 changes over 0.1 eV. Lone atoms' binding, nearly all on metals, had a median error of 26% (0.53 eV; always guessing the measured median gives 15%), too strong in 21 of 26, with the right sign in 48 of 62 changes over 0.1 eV. Whether the flat cluster of six is the lower gave the observed wetting in 50 of 59 pairs, and wrongly said 'wets' in 9 and 'does not wet' in 0, while guessing that metals alone are wetted gets 50. No nitride, silica or passivated face was among these. The search can miss a form's lowest cluster, and the slab, its mesh or a sheet's cell can be too small. A search of twice the effort from another seed, on 25 random pairs whose surface mostly stays intact, ended over 0.1 eV lower for 8 of 129 structures and as much higher for 1 (by at most 1.2 eV, or 11% of that one's binding against free atoms). It found 6 forms that the first hadn't, and missed 3. With a denser mesh (and a metal one layer thicker) or a wider sheet, the binding per atom of 12 clusters of four against free atoms moved by at most 0.09 eV (2%). Heaped less flat moved by at most 0.11 eV (10% of its mean size), but for one case whose new search missed the lowest heap, by 2.0 eV."], "members": [{"member": "2 atoms", "note": "Its own record lists doubts.", "r²SCAN+rVV10": 0.09, "PBEsol": -0.35, "rev-vdW-DF2": -0.3, "HSE06+D3(BJ)": 0.13}, {"member": "3 atoms", "note": "Its flat form's atoms differ in height by 1.2 Å, so that form isn't a level layer. Its own record lists doubts.", "r²SCAN+rVV10": 0.34, "PBEsol": 0.19, "rev-vdW-DF2": 0.1}, {"member": "4 atoms", "note": "Its flat form's atoms differ in height by 1.1 Å, so that form isn't a level layer. Its heaped form reaches 0.9 Å deeper than the flat one, into the surface or a hollow of it, and so isn't a mound on top. Its own record lists doubts.", "r²SCAN+rVV10": -0.16, "PBEsol": -0.04, "rev-vdW-DF2": 0.02, "HSE06+D3(BJ)": -0.12}, {"member": "5 atoms", "note": "Its flat form's atoms differ in height by 1.0 Å, so that form isn't a level layer. Its heaped form reaches 0.9 Å deeper than the flat one, into the surface or a hollow of it, and so isn't a mound on top. Its own record lists doubts.", "r²SCAN+rVV10": -1.29, "PBEsol": -1.4, "rev-vdW-DF2": -1.12}, {"member": "6 atoms", "note": "Its flat form's atoms differ in height by 1.2 Å, so that form isn't a level layer. Its own record lists doubts.", "r²SCAN+rVV10": -1.26, "PBEsol": -1.79, "rev-vdW-DF2": -1.47, "HSE06+D3(BJ)": -1.0}], "agreement": {"margin": 0.05, "all methods": {"on_each_member's_sign": {"agree": 3, "disagree": 1, "too_close_to_tell": 1}, "on_each_pair's_order": {"agree": 8, "disagree": 1, "too_close_to_tell": 1}}, "PBEsol against r²SCAN+rVV10": {"on_each_member's_sign": {"agree": 3, "disagree": 1, "too_close_to_tell": 1}, "on_each_pair's_order": {"agree": 8, "disagree": 1, "too_close_to_tell": 1}, "mean_difference": -0.222, "mean_absolute_difference_as_percent_of_the_mean_size": 43.0, "mean_absolute_difference_in_changes_between_members_as_percent_of_their_mean_size": 35.4}, "rev-vdW-DF2 against r²SCAN+rVV10": {"on_each_member's_sign": {"agree": 3, "disagree": 1, "too_close_to_tell": 1}, "on_each_pair's_order": {"agree": 8, "disagree": 1, "too_close_to_tell": 1}, "mean_difference": -0.098, "mean_absolute_difference_as_percent_of_the_mean_size": 37.9, "mean_absolute_difference_in_changes_between_members_as_percent_of_their_mean_size": 33.6}, "HSE06+D3(BJ) against r²SCAN+rVV10": {"on_each_member's_sign": {"agree": 3, "disagree": 0}, "on_each_pair's_order": {"agree": 3, "disagree": 0}, "mean_difference": 0.113, "mean_absolute_difference_as_percent_of_the_mean_size": 22.5, "mean_absolute_difference_in_changes_between_members_as_percent_of_their_mean_size": 16.3}}}, {"quantity": "binding of the last atom, against a lone adatom, in eV", "methods_and_checks": ["Slab DFT in our DFT code, on the lowest flat and heaped clusters that a search with learned potentials and DFT found. Each semilocal method relaxed those, and any hybrid's or VASP's values are single points. A positive binding is a gain. One that breaks or much stretches a bond of the slab counts as reacted, and is used only where no other was found, or where most clusters react. A cluster is heaped if an atom sits on top of others, or stands over 1.2 Å above one and clearly further from the slab, so an upright one counts. Any other is called flat, and can be tilted, puckered or even three-dimensional. Either may be a saddle. This method missed our own marks against measurements. In r²SCAN+rVV10, dimers' binding on metals had a median error of 47% (0.09 eV; always guessing the measured median gives 34%), too strong in 6 of 14, with the right sign in 10 of 11 changes over 0.1 eV. Lone atoms' binding, nearly all on metals, had a median error of 26% (0.53 eV; always guessing the measured median gives 15%), too strong in 21 of 26, with the right sign in 48 of 62 changes over 0.1 eV. Whether the flat cluster of six is the lower gave the observed wetting in 50 of 59 pairs, and wrongly said 'wets' in 9 and 'does not wet' in 0, while guessing that metals alone are wetted gets 50. No nitride, silica or passivated face was among these. The search can miss a form's lowest cluster, and the slab, its mesh or a sheet's cell can be too small. A search of twice the effort from another seed, on 25 random pairs whose surface mostly stays intact, ended over 0.1 eV lower for 8 of 129 structures and as much higher for 1 (by at most 1.2 eV, or 11% of that one's binding against free atoms). It found 6 forms that the first hadn't, and missed 3. With a denser mesh (and a metal one layer thicker) or a wider sheet, the binding per atom of 12 clusters of four against free atoms moved by at most 0.09 eV (2%). Heaped less flat moved by at most 0.11 eV (10% of its mean size), but for one case whose new search missed the lowest heap, by 2.0 eV."], "members": [{"member": "2 atoms", "note": "Its own record lists doubts.", "r²SCAN+rVV10": 1.41, "PBEsol": 2.61, "rev-vdW-DF2": 2.18, "HSE06+D3(BJ)": 1.16}, {"member": "3 atoms", "note": "Its flat form's atoms differ in height by 1.2 Å, so that form isn't a level layer. Its own record lists doubts.", "r²SCAN+rVV10": 1.75, "PBEsol": 3.16, "rev-vdW-DF2": 2.28}, {"member": "4 atoms", "note": "Its flat form's atoms differ in height by 1.1 Å, so that form isn't a level layer. Its heaped form reaches 0.9 Å deeper than the flat one, into the surface or a hollow of it, and so isn't a mound on top. Its own record lists doubts.", "r²SCAN+rVV10": 1.92, "PBEsol": 2.51, "rev-vdW-DF2": 2.56}, {"member": "5 atoms", "note": "Its flat form's atoms differ in height by 1.0 Å, so that form isn't a level layer. Its heaped form reaches 0.9 Å deeper than the flat one, into the surface or a hollow of it, and so isn't a mound on top. Its own record lists doubts.", "r²SCAN+rVV10": 2.11, "PBEsol": 3.16, "rev-vdW-DF2": 2.59}, {"member": "6 atoms", "note": "Its flat form's atoms differ in height by 1.2 Å, so that form isn't a level layer. Its own record lists doubts.", "r²SCAN+rVV10": 1.99, "PBEsol": 3.3, "rev-vdW-DF2": 2.87}], "agreement": {"margin": 0.05, "all methods": {"on_each_member's_sign": {"agree": 5, "disagree": 0}, "on_each_pair's_order": {"agree": 5, "disagree": 3, "too_close_to_tell": 2}}, "PBEsol against r²SCAN+rVV10": {"on_each_member's_sign": {"agree": 5, "disagree": 0}, "on_each_pair's_order": {"agree": 6, "disagree": 3, "too_close_to_tell": 1}, "mean_difference": 1.11, "mean_absolute_difference_as_percent_of_the_mean_size": 60.6, "mean_absolute_difference_in_changes_between_members_as_percent_of_their_mean_size": 115.9}, "rev-vdW-DF2 against r²SCAN+rVV10": {"on_each_member's_sign": {"agree": 5, "disagree": 0}, "on_each_pair's_order": {"agree": 8, "disagree": 1, "too_close_to_tell": 1}, "mean_difference": 0.66, "mean_absolute_difference_as_percent_of_the_mean_size": 35.9, "mean_absolute_difference_in_changes_between_members_as_percent_of_their_mean_size": 63.4}}}, {"quantity": "energy per atom over the bulk metal, in eV", "methods_and_checks": ["Slab DFT in our DFT code, on the lowest flat and heaped clusters that a search with learned potentials and DFT found. Each semilocal method relaxed those, and any hybrid's or VASP's values are single points. A positive binding is a gain. One that breaks or much stretches a bond of the slab counts as reacted, and is used only where no other was found, or where most clusters react. A cluster is heaped if an atom sits on top of others, or stands over 1.2 Å above one and clearly further from the slab, so an upright one counts. Any other is called flat, and can be tilted, puckered or even three-dimensional. Either may be a saddle. This method missed our own marks against measurements. In r²SCAN+rVV10, dimers' binding on metals had a median error of 47% (0.09 eV; always guessing the measured median gives 34%), too strong in 6 of 14, with the right sign in 10 of 11 changes over 0.1 eV. Lone atoms' binding, nearly all on metals, had a median error of 26% (0.53 eV; always guessing the measured median gives 15%), too strong in 21 of 26, with the right sign in 48 of 62 changes over 0.1 eV. Whether the flat cluster of six is the lower gave the observed wetting in 50 of 59 pairs, and wrongly said 'wets' in 9 and 'does not wet' in 0, while guessing that metals alone are wetted gets 50. No nitride, silica or passivated face was among these. The search can miss a form's lowest cluster, and the slab, its mesh or a sheet's cell can be too small. A search of twice the effort from another seed, on 25 random pairs whose surface mostly stays intact, ended over 0.1 eV lower for 8 of 129 structures and as much higher for 1 (by at most 1.2 eV, or 11% of that one's binding against free atoms). It found 6 forms that the first hadn't, and missed 3. With a denser mesh (and a metal one layer thicker) or a wider sheet, the binding per atom of 12 clusters of four against free atoms moved by at most 0.09 eV (2%). Heaped less flat moved by at most 0.11 eV (10% of its mean size), but for one case whose new search missed the lowest heap, by 2.0 eV."], "members": [{"member": "2 atoms", "note": "Its own record lists doubts.", "r²SCAN+rVV10": 2.81, "PBEsol": 3.24, "rev-vdW-DF2": 2.91}, {"member": "3 atoms", "note": "Its flat form's atoms differ in height by 1.2 Å, so that form isn't a level layer. Its own record lists doubts.", "r²SCAN+rVV10": 2.46, "PBEsol": 2.62, "rev-vdW-DF2": 2.52}, {"member": "4 atoms", "note": "Its flat form's atoms differ in height by 1.1 Å, so that form isn't a level layer. Its heaped form reaches 0.9 Å deeper than the flat one, into the surface or a hollow of it, and so isn't a mound on top. Its own record lists doubts.", "r²SCAN+rVV10": 2.24, "PBEsol": 2.47, "rev-vdW-DF2": 2.25}, {"member": "5 atoms", "note": "Its flat form's atoms differ in height by 1.0 Å, so that form isn't a level layer. Its heaped form reaches 0.9 Å deeper than the flat one, into the surface or a hollow of it, and so isn't a mound on top. Its own record lists doubts.", "r²SCAN+rVV10": 2.08, "PBEsol": 2.25, "rev-vdW-DF2": 2.08}, {"member": "6 atoms", "note": "Its flat form's atoms differ in height by 1.2 Å, so that form isn't a level layer. Its own record lists doubts.", "r²SCAN+rVV10": 1.98, "PBEsol": 2.08, "rev-vdW-DF2": 1.92}], "agreement": {"margin": 0.04, "all methods": {"on_each_member's_sign": {"agree": 5, "disagree": 0}, "on_each_pair's_order": {"agree": 10, "disagree": 0}}, "PBEsol against r²SCAN+rVV10": {"on_each_member's_sign": {"agree": 5, "disagree": 0}, "on_each_pair's_order": {"agree": 10, "disagree": 0}, "mean_difference": 0.218, "mean_absolute_difference_as_percent_of_the_mean_size": 9.4, "mean_absolute_difference_in_changes_between_members_as_percent_of_their_mean_size": 35.8}, "rev-vdW-DF2 against r²SCAN+rVV10": {"on_each_member's_sign": {"agree": 5, "disagree": 0}, "on_each_pair's_order": {"agree": 10, "disagree": 0}, "mean_difference": 0.022, "mean_absolute_difference_as_percent_of_the_mean_size": 2.0, "mean_absolute_difference_in_changes_between_members_as_percent_of_their_mean_size": 18.6}}}]}